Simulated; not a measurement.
{"formula": "LaAu2(SO4)4", "space_group": "C2/m", "property": "Bader charges", "method": {"name": "r²SCAN, with Bader's analysis of the density", "program": "our DFT code", "known_error": "In our tests on over 100 crystals, our DFT code's and VASP's mean charges of an element differed by 0.01 e in the median, and by about 0.3 e at most, in perchlorates, where our DFT code's match a calculation with all the electrons."}, "notes": ["Sites are numbered by element in the order of the structure's list, and are given only where an element's atoms differ by 0.05 e or more.", "A Bader charge is not an oxidation state: in a salt it's usually smaller, and in an alloy it also counts how the atoms share the space.", "Our own script averages the atoms' charges, and gives any maximum of the density on a bond between two like atoms of a non-metal or metalloid to those atoms.", "The values leave out spin–orbit coupling.", "The remaining notes are on the crystal's structure and ground state.", "r²SCAN can choose the wrong magnetic order, or give one to a crystal that really has none."], "caution": "The crystal's structure or ground state is in some doubt; see the notes after the results.", "structure": {"cell": {"a": 9.143, "b": 9.056, "c": 8.73, "beta": 108.98}, "sites": [["La", "2a", 0, 0, 0], ["Au", "2c", 0, 0, 0.5], ["Au", "2d", 0, 0.5, 0.5], ["S", "8j", 0.1683, 0.2519, 0.736], ["O", "8j", 0.0246, 0.3502, 0.675], ["O", "8j", 0.1397, 0.1632, 0.8626], ["O", "8j", 0.1795, 0.1589, 0.6001], ["O", "8j", 0.1934, 0.1572, 0.207]], "relaxed_in": "r²SCAN", "starting_structure": "a guess, made by putting other elements into another crystal's structure, and relaxing or resizing it with learned potentials"}, "values": {"mean_charges_e": {"La": 2.43, "Au": 1.18, "S": 4.07, "O": -1.32}, "charges_of_unlike_sites_e": {"Au1": 1.03, "Au2": 1.33, "O1": -1.18, "O2": -1.4, "O3": -1.28, "O4": -1.41}, "mean_basin_volumes_Å3": {"La": 18.6, "Au": 20.6, "S": 3.5, "O": 15.1}}, "ground_state": {"method": "r²SCAN", "program": "our DFT code", "energy_above_hull_meV_per_atom": 3, "magnetic_order": "ferromagnetic", "kind_of_order_is_decided_in_this_method": false}, "notes_on_the_results": {"notes": ["The basins leave out 8% of the cell, where the density is under 0.001 electrons per bohr³.", "The remaining notes are on the crystal's structure and ground state.", "The magnetic order is undecided, since the lowest states are too close to rank with confidence.", "The gap depends on the order: in r²SCAN and on the same k-points, another state, with opposed spins and no net moment, has a gap that is 0.05 eV wider.", "Without a U, the gap in r²SCAN of a compound with moments on an open d shell can be several times too narrow."]}, "run_times": {"this_property": ["Our DFT code, r²SCAN single point with Bader charges (23 atoms, 128 k-points, spin-polarised): 39 s on 16 vCPUs (AMD EPYC)."]}}